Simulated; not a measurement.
{"material": "Pna2₁ ZnGeN₂(010) on Pcca BiGaO₃(001)", "family": "junctions of semiconductors and insulators", "design": {"substrate": "BiGaO3", "film": "ZnGeN2", "fit": 1}, "method": "One abrupt interface between two stoichiometric slabs in vacuum, at 0 K, with the film strained to the substrate. Indices are on the axes of each space group's standard setting. Each crystal was relaxed beforehand in r²SCAN+rVV10 in VASP. The learned potential PET-MAD ranked its faces and endings, and with D3 chose the arrangement, and but for magnetic metals and some other magnets set the film's thinning and inner displacements and each slab's far face, which DFT holds as they are. r²SCAN+rVV10 in our DFT code (PAW, 480 eV, dipole correction) relaxed up to 6 Å on each side of the interface, and the same atoms of each slab alone, for up to three pairs of endings. The values are those of the pair with the highest work of separation less the cost of its two cuts, which is the potential's less what the bare slabs gain in DFT. Band edges are those of the unstrained bulk crystals in HSE06, plus any spin–orbit shift from r²SCAN in VASP, lined up by the atoms' potentials in each slab's middle, and followed to the interface along any field there.", "check_against_measurements": {"summary": "The valence offsets were compared with published measurements on 103 pairs, whatever face was measured, and the conduction offsets on 40, many of them derived from measured gaps. They were 0.91 and 0.93 eV off (root mean square). Half of the valence offsets were within 0.38 eV, but 19 missed by over 1 eV, and the worst by 3.9 eV. Sorted afterwards, those with a face that is said to be made neutral by a partly filled plane, or with a warning of a field, did no better than predicting no change, and those with a gap of over 6 eV were about 1.2 eV off. The work and the dipole are unchecked. About a fifth of the library was added after this comparison: most of its magnets, ordered alloys and semimetals, every crystal of over 24 atoms, and those with Pr, Nd or a noble gas.", "properties": {"valence offset": {"bar": "missed, with a mean error in a change of 0.92 eV, against a bar of 0.35 and 1.76 for predicting no change", "least_change_taken_as_resolved": "0.95 eV"}, "conduction offset": {"bar": "missed, with a mean error in a change of 0.70 eV, against a bar of 0.35 and 1.42 for predicting no change", "least_change_taken_as_resolved": "0.95 eV"}}}, "warnings": ["Nothing tests how far the two crystals would react in time, or whether this interface could be grown. Other faces, endings or oxygen contents can give very different values."], "caution": "Some of these results are doubtful; see the notes after them.", "substrate": {"formula": "BiGaO3", "space_group": "Pcca", "lattice_lengths_A": [5.413, 5.143, 9.878], "face": "(001)", "cells_in_the_ending": 1, "outer_planes_before_relaxing": "O, BiGa at 1.2 Å, O₂ at 2.0 Å, O₂ at 3.0 Å (the cut goes through a plane of O₂, and leaves it partly filled, with O)", "on_the_relaxed_bare_face": "each element's outermost atom lies at a depth of 0.0 Å for O, 1.0 Å for Bi and 1.3 Å for Ga", "hse06_gap_eV": 2.94, "r2scan_rvv10_gap_without_spin_orbit_coupling_eV": 2.34, "spin_orbit_coupling_included": true, "bare_ionisation_energy_eV": 7.15, "bare_electron_affinity_eV": 4.2}, "film": {"formula": "ZnGeN2", "space_group": "Pna2_1", "lattice_lengths_A": [5.439, 6.42, 5.182], "face": "(010)", "cells_in_the_ending": 1, "outer_planes_before_relaxing": "ZnGeN₂, ZnGeN₂ at 1.7 Å", "on_the_relaxed_bare_face": "each element's outermost atom lies at a depth of 0.0 Å for N, 0.3 Å for Zn and 0.4 Å for Ge", "note": "The lattice lengths are the unstrained crystal's, and the bare levels the strained film's.", "hse06_gap_eV": 3.26, "r2scan_rvv10_gap_without_spin_orbit_coupling_eV": 2.27, "spin_orbit_coupling_included": true, "bare_ionisation_energy_eV": 6.95, "bare_electron_affinity_eV": 3.69}, "fit": "1 cell of ZnGeN₂(010) on 1 of BiGaO₃(001), with [001] along [010], in 27.8 Å² and 88 atoms; the film is strained by −0.5% and −0.8% in the plane and +0.5% along its normal", "values": {"valence_offset_eV": -0.31, "conduction_offset_eV": 0.01, "work_of_separation_J_per_m2": 1.98, "shortest_distance_across_A": 1.8, "interface_dipole_eV": -0.51, "alignment": "between types I and II, as the two conduction edges are nearly level"}, "standard_errors": {}, "definitions": {"valence_offset_eV": "The film's valence edge less the substrate's.", "conduction_offset_eV": "The film's conduction edge less the substrate's.", "work_of_separation_J_per_m2": "The energy to part the interface into two relaxed slabs, with the film still strained.", "shortest_distance_across_A": "The shortest distance between an atom of the substrate and one of the film.", "interface_dipole_eV": "How far joining raises the film's levels against the substrate's, from where a common vacuum level puts them."}, "search": ["the learned potential PET-MAD, with D3's dispersion, relaxed 64 placings of 2 pairs of endings, and has a work of separation of 1.94 J/m² for this one", "BiGaO₃ ends, before relaxing and in one cell of its face, in O, BiGa at 1.2 Å, O₂ at 2.0 Å, O₂ at 3.0 Å (the cut goes through a plane of O₂, and leaves it partly filled, with O)", "ZnGeN₂ ends, before relaxing and in one cell of its face, in ZnGeN₂, ZnGeN₂ at 1.7 Å"], "other_endings": ["in the same DFT with ZnGeN₂ ending in another arrangement of the same planes, which ranks 0.20 J/m² behind: valence offset −0.04 eV, conduction offset +0.28 eV, dipole −0.27 eV and work of separation 1.85 J/m², with a bare ionisation energy of 6.92 eV for ZnGeN₂ and Ge–O nearest across (its joined cell's furthest atom, of O, moved 0.91 Å)"], "bonding": "shortest distance across 1.80 Å (Ge–O, the film's atom first); contacts within 1.17 times their covalent radii and 0.7 Å of both atoms' shortest: Ge–O 3.6 per nm² at 1.80 Å, N–Ga 3.6 per nm² at 1.95 Å", "structure": {"cell_A": [[5.143, 0.0, 0.0], [0.0, 5.413, 0.0], [0.0, 0.0, 51.84]], "symbols": "O Ga Bi O O O O Bi Ga O O Ga Bi O O O O Bi Ga O O Ga Bi O O O O Bi Ga O O Ga Bi O O O O Bi Ga O N Ge Zn N N Zn Ge N N Ge Zn N N Zn Ge N N Ge Zn N N Zn Ge N N Ge Zn N N Zn Ge N N Ge Zn N N Zn Ge N N Ge Zn N N Zn Ge N", "substrate_atoms": 40, "positions_from_the_learned_potential_A": [[3.4, 3.03, 6.64], [2.71, 2.04, 7.98], [4.87, 4.15, 7.65], [0.92, 2.18, 8.3], [3.63, 0.54, 8.57], [3.62, 3.26, 9.27], [0.88, 4.85, 9.76], [5.06, 1.34, 10.07], [2.45, 4.16, 10.41], [1.88, 2.68, 11.42], [3.31, 5.4, 11.48], [2.57, 1.35, 12.54], [0.0, 4.06, 12.8], [1.19, 0.51, 13.42], [3.96, 2.19, 13.42], [3.96, 4.9, 14.43], [1.19, 3.22, 14.43], [0.0, 1.35, 15.05], [2.57, 4.06, 15.32], [3.29, 2.71, 16.4], [1.85, 0.0, 16.4], [2.57, 1.35, 17.48], [0.0, 4.06, 17.74], [1.19, 2.19, 18.36], [3.96, 0.51, 18.36], [3.96, 3.22, 19.37], [1.19, 4.9, 19.37], [0.0, 1.35, 19.99], [2.57, 4.06, 20.26], [1.84, 2.8, 21.44], [3.29, 0.07, 21.23], [2.7, 1.41, 22.38], [0.22, 4.03, 22.81], [1.53, 0.44, 23.44], [4.3, 2.04, 23.03], [4.39, 4.56, 24.85], [1.61, 3.22, 24.27], [0.26, 1.39, 24.92], [2.63, 4.33, 25.4], [2.24, 0.73, 25.96], [2.19, 0.88, 45.2], [2.84, 4.73, 44.75], [0.32, 0.76, 44.89], [4.59, 4.42, 44.91], [2.02, 3.65, 43.53], [2.76, 1.8, 43.49], [0.17, 3.6, 43.43], [4.78, 1.84, 43.32], [4.78, 4.54, 41.9], [0.19, 0.9, 41.8], [2.75, 4.48, 41.76], [2.04, 0.97, 41.72], [4.61, 1.67, 40.29], [0.17, 3.57, 40.2], [2.75, 1.73, 40.19], [2.2, 3.5, 40.1], [2.2, 0.79, 38.68], [2.75, 4.44, 38.59], [0.17, 0.87, 38.58], [4.61, 4.38, 38.49], [2.03, 3.67, 37.06], [2.75, 1.77, 36.98], [0.18, 3.61, 36.97], [4.77, 1.84, 36.87], [4.77, 4.55, 35.46], [0.18, 0.91, 35.36], [2.75, 4.47, 35.35], [2.03, 0.96, 35.26], [4.61, 1.67, 33.84], [0.17, 3.57, 33.75], [2.75, 1.73, 33.74], [2.2, 3.5, 33.65], [2.2, 0.79, 32.23], [2.75, 4.44, 32.13], [0.18, 0.87, 32.15], [4.6, 4.39, 32.05], [2.04, 3.67, 30.6], [2.75, 1.77, 30.55], [0.18, 3.61, 30.55], [4.77, 1.84, 30.46], [4.76, 4.55, 29.02], [0.18, 0.91, 28.94], [2.74, 4.46, 28.85], [2.03, 0.95, 28.85], [4.6, 1.72, 27.47], [0.29, 3.51, 27.48], [2.77, 1.73, 27.36], [2.22, 3.48, 27.12]], "relaxed_positions_A": [[3.4, 3.03, 6.64], [2.71, 2.04, 7.98], [4.87, 4.15, 7.65], [0.92, 2.18, 8.3], [3.63, 0.54, 8.57], [3.62, 3.26, 9.27], [0.88, 4.85, 9.76], [5.06, 1.34, 10.07], [2.45, 4.16, 10.41], [1.88, 2.68, 11.42], [3.31, 5.4, 11.48], [2.57, 1.35, 12.54], [0.0, 4.06, 12.8], [1.19, 0.51, 13.42], [3.96, 2.19, 13.42], [3.96, 4.9, 14.43], [1.19, 3.22, 14.43], [0.0, 1.35, 15.05], [2.57, 4.06, 15.32], [3.29, 2.71, 16.4], [1.85, 0.0, 16.4], [2.57, 1.35, 17.48], [0.0, 4.06, 17.74], [1.19, 2.19, 18.36], [3.96, 0.51, 18.36], [3.96, 3.22, 19.37], [1.19, 4.9, 19.37], [0.0, 1.35, 19.99], [2.57, 4.06, 20.26], [1.84, 2.8, 21.45], [3.29, 0.06, 21.23], [2.7, 1.41, 22.38], [0.23, 4.03, 22.83], [1.56, 0.42, 23.45], [4.31, 2.04, 23.01], [4.42, 4.51, 24.92], [1.62, 3.2, 24.26], [0.27, 1.38, 24.91], [2.63, 4.34, 25.4], [2.24, 0.73, 25.96], [2.19, 0.89, 45.19], [2.84, 4.74, 44.74], [0.32, 0.78, 44.88], [4.59, 4.43, 44.9], [2.02, 3.67, 43.52], [2.76, 1.82, 43.48], [0.17, 3.62, 43.42], [4.78, 1.86, 43.31], [4.78, 4.56, 41.89], [0.19, 0.92, 41.79], [2.75, 4.49, 41.75], [2.04, 0.98, 41.71], [4.6, 1.69, 40.28], [0.17, 3.59, 40.19], [2.75, 1.75, 40.18], [2.2, 3.52, 40.09], [2.2, 0.81, 38.67], [2.75, 4.45, 38.58], [0.17, 0.88, 38.57], [4.6, 4.4, 38.48], [2.03, 3.69, 37.06], [2.74, 1.78, 36.97], [0.18, 3.63, 36.96], [4.77, 1.86, 36.86], [4.77, 4.57, 35.45], [0.18, 0.92, 35.35], [2.75, 4.49, 35.34], [2.03, 0.98, 35.25], [4.6, 1.69, 33.83], [0.17, 3.59, 33.74], [2.75, 1.75, 33.73], [2.2, 3.52, 33.64], [2.2, 0.81, 32.22], [2.75, 4.45, 32.12], [0.18, 0.88, 32.13], [4.6, 4.4, 32.03], [2.03, 3.69, 30.59], [2.75, 1.78, 30.53], [0.18, 3.62, 30.52], [4.77, 1.85, 30.44], [4.76, 4.57, 29.0], [0.18, 0.92, 28.92], [2.73, 4.47, 28.83], [2.03, 0.96, 28.84], [4.59, 1.73, 27.45], [0.26, 3.55, 27.41], [2.77, 1.74, 27.35], [2.21, 3.49, 27.11]], "largest_force_eV_per_A": 0.06}, "notes_on_the_results": {"warnings": ["BiGaO₃'s bare levels, and so the dipole, are those of its partly filled plane, and may be far from a real surface's. So may the line-up, where the crystals hardly bond."]}, "run_times": ["structure search with the learned potential PET-MAD and D3 (88 atoms): 164 s on 16 vCPUs (Intel Xeon).", "r²SCAN+rVV10 potentials and edges of a bulk crystal in our DFT code, 2 runs (16 to 20 atoms): 7 to 10 s each on 16 vCPUs (AMD EPYC).", "HSE06 band edges of a bulk crystal in our DFT code (20 atoms): 26 s on 60 vCPUs (AMD EPYC).", "HSE06 band edges of a bulk crystal in our DFT code (16 atoms): 16 s on 16 vCPUs (AMD EPYC).", "r²SCAN+rVV10 relaxation of a slab in our DFT code, 5 runs (40 to 88 atoms): 36 to 383 s each on 16 vCPUs (AMD EPYC, Intel Xeon).", "r²SCAN+rVV10 single point of a slab in our DFT code, 5 runs (40 to 88 atoms): 21 to 77 s each on 16 vCPUs (AMD EPYC, Intel Xeon)."]}